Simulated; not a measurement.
{"material": "Ccce AuSn₄(001) on R-3m Al₄C₃(0001)", "family": "metals on semiconductors and insulators", "design": {"substrate": "Al4C3", "film": "AuSn4", "fit": 1}, "method": "One abrupt interface between two stoichiometric slabs in vacuum, at 0 K, with the film strained to the substrate. Indices are on the axes of each space group's standard setting. Each crystal was relaxed beforehand in r²SCAN+rVV10 in VASP. The learned potential PET-MAD ranked its faces and endings, and with D3 chose the arrangement, and but for magnetic metals and some other magnets set the film's thinning and inner displacements and each slab's far face, which DFT holds as they are. r²SCAN+rVV10 in our DFT code (PAW, 480 eV, dipole correction) relaxed up to 6 Å on each side of the interface, and the same atoms of each slab alone, for up to three pairs of endings. The values are those of the pair with the highest work of separation less the cost of its two cuts, which is the potential's less what the bare slabs gain in DFT. Band edges are those of the unstrained bulk crystals in HSE06, plus any spin–orbit shift from r²SCAN in VASP, lined up by the atoms' potentials in each slab's middle, and followed to the interface along any field there.", "check_against_measurements": {"summary": "The barriers were compared with published measurements on 249 pairs, whatever face was measured and with a pair's two barriers related by its measured gap, and were 0.45 eV off for electrons and 0.53 for holes (root mean square), with the largest misses on wide gaps. Their differences between two substrates under one metal beat predicting none, though for electrons only narrowly without the gaps of over 5 eV, but those between two metals on one substrate didn't: they were 0.44 eV off against 0.38, though 70% of those measured at 0.2 eV or more had the right sign. The works were compared with those of 62 pairs, mostly from liquid drops on ceramics or glass and then raised by 28% (the median by which the solid metals' calculated surface energies exceed their liquids' measured surface tensions), and were 0.76 J/m² too high on average, most of all on nitrides, SiC and diamond, and their differences were worse than predicting none (1.04 against 0.54 J/m²). The dipole is unchecked. Where two metals' barriers were calculated to differ by 0.65 eV or more, the measured difference was typically a third of that, so a ranking of metals is the calculation's, and may not hold in real contacts. The 25 electron barriers that were calculated at 0.6 eV or less, with 1.5 eV or more for holes, were 0.5 eV too low on average. About a fifth of the library was added after this comparison: most of its magnets, ordered alloys and semimetals, every crystal of over 24 atoms, and those with Pr, Nd or a noble gas. Eleven electron barriers with those metals, seven of them Cr's, were then 0.77 eV off, or 0.43 without Cr on BN, which was 2.2 eV too low. Three more were stopped unfinished.", "properties": {"electron barrier": {"bar": "missed, with an error in a change of substrate of 0.63 eV, against a bar of 0.40 and 1.31 for predicting no change", "least_change_taken_as_resolved": "0.65 eV"}, "hole barrier": {"bar": "missed, with an error in a change of substrate of 0.80 eV, against a bar of 0.40 and 1.71 for predicting no change", "least_change_taken_as_resolved": "0.8 eV"}}, "failed": {"a barrier's change between two metals on one substrate": "an error of 0.44 eV, against a bar of 0.40 and 0.38 for predicting no change", "work of separation": "an error in a change of 1.04 J/m², against a bar of 0.45 and 0.54 for predicting no change"}}, "known_limit": "Against measurements of liquid metals on crystals with a gap, this method's works of separation did worse than predicting no change. They are those of ideal, clean faces, and can be many times the measured ones, above all on diamond, SiC and nitrides. Our DFT code often warns that a k-mesh, which is shifted off Γ, lacks the crystal's symmetry. For 107 bulk crystals with that warning, the HSE06 gaps were within 0.1 eV of VASP's. Its effect on the slabs is untested.", "warnings": ["Nothing tests how far the two crystals would react in time, or whether this interface could be grown. Other faces, endings or oxygen contents can give very different values."], "substrate": {"formula": "Al4C3", "space_group": "R-3m", "lattice_lengths_A": [3.33, 3.33, 24.898], "face": "(0001)", "cells_in_the_ending": 1, "outer_planes_before_relaxing": "Al, C at 0.3 Å, Al at 2.2 Å", "on_the_relaxed_bare_face": "each element's outermost atom lies at a depth of 0.0 Å for Al and 0.2 Å for C", "hse06_gap_eV": 2.14, "r2scan_rvv10_gap_without_spin_orbit_coupling_eV": 1.67, "spin_orbit_coupling_included": false, "bare_ionisation_energy_eV": 4.65, "bare_electron_affinity_eV": 2.51}, "film": {"formula": "AuSn4", "space_group": "Ccce", "lattice_lengths_A": [6.533, 11.803, 6.516], "face": "(001)", "cells_in_the_ending": 1, "outer_planes_before_relaxing": "Sn₂, Au at 1.1 Å, Sn₂ at 2.2 Å", "on_the_relaxed_bare_face": "each element's outermost atom lies at a depth of 0.0 Å for Sn and 1.2 Å for Au", "note": "The lattice lengths are the unstrained crystal's, and the bare levels the strained film's.", "bare_work_function_eV": 4.35}, "fit": "1 cell of AuSn₄(001) on 4 of Al₄C₃(0001), with [110] along [1-210], in 38.4 Å² and 104 atoms; the film is strained by +2.0% and −2.2% in the plane and +0.4% along its normal", "values": {"electron_barrier_eV": 0.58, "hole_barrier_eV": 1.56, "work_of_separation_J_per_m2": 0.65, "shortest_distance_across_A": 2.47, "interface_dipole_eV": 1.26}, "standard_errors": {}, "definitions": {"electron_barrier_eV": "The substrate's conduction edge less the Fermi level.", "hole_barrier_eV": "The Fermi level less the substrate's valence edge.", "work_of_separation_J_per_m2": "The energy to part the interface into two relaxed slabs, with the film still strained.", "shortest_distance_across_A": "The shortest distance between an atom of the substrate and one of the film.", "interface_dipole_eV": "How far joining raises the film's levels against the substrate's, from where a common vacuum level puts them."}, "search": ["the learned potential PET-MAD, with D3's dispersion, relaxed 32 placings, and has a work of separation of 0.64 J/m² for this one", "Al₄C₃ ends, before relaxing and in one cell of its face, in Al, C at 0.3 Å, Al at 2.2 Å", "AuSn₄ ends, before relaxing and in one cell of its face, in Sn₂, Au at 1.1 Å, Sn₂ at 2.2 Å"], "other_endings": [], "bonding": "shortest distance across 2.47 Å (Sn–C, the film's atom first); contacts within 1.17 times their covalent radii and 0.7 Å of both atoms' shortest: Sn–C 2.6 per nm² at 2.47 Å, Sn–Al 10.4 per nm² at 2.85–2.99 Å, Au–Al 2.6 per nm² at 2.97 Å", "structure": {"cell_A": [[6.661, 0.0, 0.0], [-3.33, 5.768, 0.0], [0.0, 0.0, 50.4]], "symbols": "Al C Al C Al C Al Al C Al C Al C Al Al C Al C Al C Al Al C Al C Al C Al Al C Al C Al C Al Al C Al C Al C Al Al C Al C Al C Al Al C Al C Al C Al Al C Al C Al C Al Al C Al C Al C Al Al C Al C Al C Al Al C Al C Al C Al Sn Sn Au Sn Sn Sn Sn Au Sn Sn Sn Sn Au Sn Sn Sn Sn Au Sn Sn", "substrate_atoms": 84, "positions_from_the_learned_potential_A": [[-0.0, 1.92, 6.8], [3.33, 5.76, 7.04], [3.33, 5.76, 8.98], [-0.0, 1.92, 9.99], [1.67, 0.96, 10.97], [1.67, 0.96, 12.88], [-0.0, 1.92, 13.21], [1.67, 0.96, 15.03], [0.0, 1.92, 15.37], [0.0, 1.92, 17.28], [1.67, 0.96, 18.27], [1.67, 2.88, 19.26], [1.67, 2.88, 21.18], [1.67, 0.96, 21.51], [3.33, 0.0, 23.33], [1.67, 0.96, 23.67], [1.67, 0.96, 25.57], [0.0, 0.0, 26.56], [0.01, 1.91, 27.54], [0.01, 1.93, 29.46], [-1.62, 2.89, 29.72], [-1.67, 4.8, 6.8], [4.99, 2.88, 7.04], [5.0, 2.88, 8.98], [-1.67, 4.8, 9.99], [0.0, 3.84, 10.97], [-0.0, 3.85, 12.88], [-1.67, 4.81, 13.21], [-0.0, 3.85, 15.03], [-1.67, 4.81, 15.37], [-1.67, 4.81, 17.28], [-0.0, 3.85, 18.27], [-0.0, 5.77, 19.26], [-0.0, 5.77, 21.18], [-0.0, 3.85, 21.51], [1.67, 2.88, 23.33], [0.0, 3.85, 23.67], [-0.01, 3.86, 25.58], [4.99, 2.9, 26.6], [-1.72, 4.83, 27.57], [-1.71, 4.83, 29.56], [6.56, 0.06, 29.92], [3.33, 1.92, 6.8], [-0.0, 5.76, 7.04], [0.0, 5.76, 8.98], [3.33, 1.92, 9.99], [5.0, 0.96, 10.97], [5.0, 0.96, 12.88], [3.33, 1.92, 13.21], [5.0, 0.96, 15.03], [3.33, 1.92, 15.37], [3.33, 1.92, 17.28], [5.0, 0.96, 18.27], [5.0, 2.88, 19.26], [5.0, 2.88, 21.18], [5.0, 0.96, 21.51], [6.66, 0.0, 23.33], [5.0, 0.96, 23.67], [4.99, 0.97, 25.57], [3.32, 0.01, 26.61], [3.34, 1.94, 27.55], [3.34, 1.93, 29.54], [1.64, 2.9, 29.73], [1.66, 4.8, 6.8], [1.66, 2.88, 7.04], [1.67, 2.88, 8.98], [1.67, 4.8, 9.99], [3.33, 3.84, 10.97], [3.33, 3.85, 12.88], [1.67, 4.81, 13.21], [3.33, 3.85, 15.03], [1.67, 4.81, 15.37], [1.67, 4.81, 17.28], [3.33, 3.85, 18.27], [3.33, 5.77, 19.26], [3.33, 5.77, 21.18], [3.33, 3.85, 21.51], [5.0, 2.88, 23.33], [3.33, 3.85, 23.67], [3.34, 3.84, 25.56], [1.68, 2.88, 26.57], [1.7, 4.8, 27.52], [1.67, 4.79, 29.44], [0.03, 5.73, 29.64], [-0.07, 2.13, 43.59], [2.24, 4.39, 43.6], [4.41, 3.25, 42.37], [1.22, 0.23, 41.67], [4.26, 0.5, 41.68], [-0.35, 3.0, 40.37], [2.5, 3.52, 40.38], [6.08, 0.37, 39.37], [-1.49, 4.94, 38.3], [3.65, 1.57, 38.3], [0.17, 2.06, 37.18], [1.99, 4.46, 37.18], [4.4, 3.25, 36.04], [1.29, 0.17, 35.16], [4.25, 0.55, 35.13], [-0.41, 2.96, 33.85], [2.51, 3.51, 33.86], [6.08, 0.35, 32.84], [-1.55, 5.02, 32.01], [3.67, 1.5, 32.03]], "relaxed_positions_A": [[-0.0, 1.92, 6.8], [3.33, 5.76, 7.04], [3.33, 5.76, 8.98], [0.0, 1.92, 9.99], [1.67, 0.96, 10.97], [1.67, 0.96, 12.88], [0.0, 1.92, 13.21], [1.67, 0.96, 15.03], [0.0, 1.92, 15.37], [0.0, 1.92, 17.28], [1.67, 0.96, 18.27], [1.67, 2.88, 19.26], [1.67, 2.88, 21.18], [1.67, 0.96, 21.51], [3.33, 0.0, 23.33], [1.67, 0.96, 23.67], [1.67, 0.96, 25.58], [0.01, -0.0, 26.56], [0.02, 1.91, 27.56], [0.01, 1.93, 29.47], [-1.62, 2.88, 29.77], [-1.67, 4.8, 6.8], [4.99, 2.88, 7.04], [5.0, 2.88, 8.98], [-1.67, 4.8, 9.99], [0.0, 3.84, 10.97], [0.0, 3.85, 12.88], [-1.67, 4.81, 13.21], [0.0, 3.85, 15.03], [-1.67, 4.81, 15.37], [-1.67, 4.81, 17.28], [0.0, 3.85, 18.27], [0.0, 5.77, 19.26], [0.0, 5.77, 21.18], [0.0, 3.85, 21.51], [1.67, 2.88, 23.33], [0.0, 3.85, 23.67], [-0.01, 3.85, 25.59], [4.99, 2.89, 26.59], [-1.71, 4.83, 27.6], [-1.71, 4.83, 29.56], [6.56, 0.06, 29.98], [3.33, 1.92, 6.8], [-0.0, 5.76, 7.04], [0.0, 5.76, 8.98], [3.33, 1.92, 9.99], [5.0, 0.96, 10.97], [5.0, 0.96, 12.88], [3.33, 1.92, 13.21], [5.0, 0.96, 15.03], [3.33, 1.92, 15.37], [3.33, 1.92, 17.28], [5.0, 0.96, 18.27], [5.0, 2.88, 19.26], [5.0, 2.88, 21.18], [5.0, 0.96, 21.51], [6.66, 0.0, 23.33], [5.0, 0.96, 23.67], [4.99, 0.97, 25.59], [3.32, 0.01, 26.59], [3.33, 1.93, 27.58], [3.34, 1.92, 29.54], [1.64, 2.9, 29.78], [1.66, 4.8, 6.8], [1.66, 2.88, 7.04], [1.67, 2.88, 8.98], [1.67, 4.8, 9.99], [3.33, 3.84, 10.97], [3.33, 3.85, 12.88], [1.67, 4.81, 13.21], [3.33, 3.85, 15.03], [1.67, 4.81, 15.37], [1.67, 4.81, 17.28], [3.33, 3.85, 18.27], [3.33, 5.77, 19.26], [3.33, 5.77, 21.18], [3.33, 3.85, 21.51], [5.0, 2.88, 23.33], [3.33, 3.85, 23.67], [3.34, 3.84, 25.58], [1.68, 2.88, 26.56], [1.7, 4.8, 27.55], [1.67, 4.79, 29.45], [0.03, 5.73, 29.71], [-0.07, 2.1, 43.6], [2.24, 4.36, 43.61], [4.41, 3.22, 42.38], [1.22, 0.2, 41.69], [4.26, 0.47, 41.69], [-0.35, 2.97, 40.39], [2.5, 3.49, 40.39], [6.08, 0.34, 39.38], [-1.49, 4.91, 38.31], [3.65, 1.54, 38.32], [0.17, 2.03, 37.19], [1.99, 4.43, 37.19], [4.41, 3.21, 36.01], [1.3, 0.16, 35.19], [4.24, 0.49, 35.15], [-0.39, 2.95, 33.86], [2.48, 3.48, 33.9], [6.09, 0.31, 32.9], [-1.56, 5.0, 32.02], [3.7, 1.51, 32.07]], "largest_force_eV_per_A": 0.042}, "run_times": ["structure search with the learned potential PET-MAD and D3 (104 atoms): 153 s on 16 vCPUs (Intel Xeon).", "r²SCAN+rVV10 potentials and edges of a bulk crystal in our DFT code (7 atoms): 5 s on 16 vCPUs (AMD EPYC).", "HSE06 band edges of a bulk crystal in our DFT code (7 atoms): 17 s on 16 vCPUs (AMD EPYC).", "r²SCAN+rVV10 relaxation of a slab in our DFT code, 3 runs (20 to 104 atoms): 37 to 494 s each on 16 vCPUs (Intel Xeon).", "r²SCAN+rVV10 single point of a slab in our DFT code, 3 runs (20 to 104 atoms): 30 to 323 s each on 16 vCPUs (Intel Xeon)."]}